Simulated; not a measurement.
{"formula": "AcAsO3", "space_group": "P2_1/m", "property": "effective masses", "method": {"name": "r²SCAN without spin–orbit coupling or phonons, as the bare bands' conductivity masses, averaged over each edge's carriers at 300 K", "program": "The DFT code and BoltzTraP2 26.3.1", "known_error": "In our tests against HSE06 with spin–orbit coupling, r²SCAN's mean masses were 8% off for the electrons of 12 semiconductors and 13% off for the holes of nine, which were mostly too light."}, "notes": ["A carrier's mass is the harmonic mean over directions.", "The distance to the next band is the least at one k-point, among the states within 0.1 eV of the edge.", "Coordinates of k are in the reciprocal axes of the conventional cell.", "The remaining notes are on the crystal's structure and ground state.", "The gap in r²SCAN is typically 20 to 30% too narrow, by our tests."], "structure": {"cell": {"a": 4.56, "b": 5.417, "c": 6.462, "beta": 106.22}, "sites": [["Ac", "2e", 0.1617, 0.25, 0.2929], ["As", "2e", 0.425, 0.25, 0.8484], ["O", "2e", 0.8212, 0.25, 0.8759], ["O", "4f", 0.3111, 0.0061, 0.6608]], "relaxed_in": "r²SCAN", "starting_structure": "a guess, made by putting other elements into another crystal's structure, and relaxing or resizing it with learned potentials"}, "values": {"electron_mass_mₑ": 1.4, "electron_masses_by_direction_mₑ": {"at 12° from the normal to the bc plane": 1.1, "along b": 1.3, "at 12° from c": 2.3}, "electron_density_of_states_mass_mₑ": 2.1, "effective_density_of_conduction_states_at_300_K_per_cm3": 7.7e+19, "conduction_bottom_at": "near k = (0.5, 0.21, −0.5)", "distance_to_the_next_conduction_band_eV": 0.84, "hole_mass_mₑ": 1.3, "hole_masses_by_direction_mₑ": {"at 15° from [10−1]": 0.75, "at 5° from [101]": 1.3, "along b": 7.4}, "hole_density_of_states_mass_mₑ": 2.8, "effective_density_of_valence_states_at_300_K_per_cm3": 1.2e+20, "valence_top_at": "near k = (0.5, 0.21, −0.5)", "distance_to_the_next_valence_band_eV": 0.0}, "ground_state": {"method": "r²SCAN", "program": "dft", "energy_above_hull_meV_per_atom": 0, "magnetic_order": "none"}, "run_times": {"this_property": ["r²SCAN single point with band energies, 2 runs (10 atoms, 60 k-points): 19 s (bands at 2 k-points) and 40 s (bands at 105 k-points) on 4 vCPUs (Intel Xeon).", "r²SCAN single point with band energies, 4 runs (10 atoms, 60 k-points): from 7 s (bands at 250 k-points) to 28 s (bands at 320 k-points) on 16 vCPUs, summing to 78 s.", "BoltzTraP2, band interpolation and Boltzmann transport (10 atoms, 4 bands, 597 irreducible k-points): 6 s on 4 vCPUs (Intel Xeon).", "Together these used 25 vCPU-minutes."]}}